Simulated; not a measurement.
{"formula": "TiVIn2", "space_group": "P4/mmm", "property": "Bader charges", "method": {"name": "r²SCAN, with Bader's analysis of the density", "program": "our DFT code", "known_error": "In our tests on over 100 crystals, our DFT code's and VASP's mean charges of an element differed by 0.01 e in the median, and by about 0.3 e at most, in perchlorates, where our DFT code's match a calculation with all the electrons."}, "notes": ["A Bader charge is not an oxidation state: in a salt it's usually smaller, and in an alloy it also counts how the atoms share the space.", "Our own script averages the atoms' charges, and gives any maximum of the density on a bond between two like atoms of a non-metal or metalloid to those atoms.", "Electrons between the atoms, as in an electride, count as an atom's unless the density has a maximum there.", "The remaining notes are on the crystal's structure and ground state.", "r²SCAN can give a metal moments that are too large, or that the real one lacks, and can choose the wrong order."], "values": {"mean_charges_e": {"Ti": 0.83, "V": 0.57, "In": -0.7}, "mean_basin_volumes_Å3": {"Ti": 14.0, "V": 14.5, "In": 23.4}}, "structure": {"cell": {"a": 2.981, "c": 8.472}, "sites": [["Ti", "1a", 0, 0, 0], ["V", "1b", 0, 0, 0.5], ["In", "2h", 0.5, 0.5, 0.254]], "relaxed_in": "r²SCAN", "starting_structure": "a guess, made by putting other elements into a known structure and scaling its cell"}, "ground_state": {"method": "r²SCAN", "program": "our DFT code", "energy_above_hull_meV_per_atom": 54, "magnetic_order": "antiferromagnetic"}, "run_times": {"this_property": ["Our DFT code, r²SCAN single point with Bader charges (8 atoms, 576 k-points, spin-polarised): 56 s on 4 vCPUs (AMD EPYC)."]}}